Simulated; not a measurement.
{"property": "nucleation of a metal on a surface: a small cluster, flat against heaped", "metal": "W", "atoms": 3, "substrate": "Ti(0001)", "series": ["W clusters on Ti(0001), by the number of atoms", "Clusters of 3 atoms on Ti(0001), by the metal", "Clusters of 3 W atoms, by the substrate"], "slab": "The slab was cut from the bulk crystal, and its lowest 32 atoms are held. Its cell has 64 atoms.", "method": "Plane-wave PAW DFT, with a dipole correction, a 3×3 k-mesh and 0.15 eV of Gaussian smearing, from which the energies are extrapolated to none. PBEsol (cutoff 420 eV) chose the structures. r²SCAN+rVV10 (450 eV) and RPBE (420 eV) relaxed those again wherever they give a value, with no wider search. Each of these has its own lattice constant, with r²SCAN+rVV10's c/a. In the DFT code each final energy had a search for lower electronic states with collinear spins, which doesn't try every magnetic order. There is no spin–orbit, zero-point or thermal term, and no vibrations were calculated. The free atom is in each method's lowest state, which needn't be the real atom's.", "search": "The learned potentials PET-MAD-S v1.6.0 and PET-OMat-S v1.0.0 (with D3) relaxed 200 random, grown and altered starts, and any that split or came within 4.3 Å of its periodic image was dropped. PBEsol at 420 eV on a 2×2 k-mesh shifted off Γ began to relax 6 of their low structures, and went on with 4, of which 2 had the full settings. A potential also chose some of the relaxations' steps, but every structure here ends on DFT's own forces (at most 0.06 eV/Å, or 0.08 in the other relaxed methods).", "definitions": "A cluster is heaped if an atom sits on top of others, or stands over 1.2 Å above one and clearly further from the slab, so an upright one counts. Any other is called flat, and can be tilted, puckered or even three-dimensional. Either may be a saddle. One under which a bond of the slab has parted counts apart, as reacted. Reactions, alloying and defects weren't searched for. But for their difference, the energies are of the lower of flat and heaped, and a positive binding is a gain.", "known_errors": "This method missed our own marks against measurements. In r²SCAN+rVV10, dimers' binding on metals had a median error of 47% (0.09 eV; always guessing the measured median gives 34%), too strong in 6 of 14, with the right sign in 10 of 11 changes over 0.1 eV. Lone atoms' binding, nearly all on metals, had a median error of 26% (0.53 eV; always guessing the measured median gives 15%), too strong in 21 of 26, with the right sign in 48 of 62 changes over 0.1 eV. Whether the flat cluster of six is the lower gave the observed wetting in 50 of 59 pairs, and wrongly said 'wets' in 9 and 'does not wet' in 0, while guessing that metals alone are wetted gets 50. No nitride, silica or passivated face was among these. A search of twice the effort from another seed, on 25 random pairs of this sort, ended over 0.1 eV lower for 8 of 129 structures and as much higher for 1 (by at most 1.2 eV, or 11% of that one's binding against free atoms). It found 6 forms that the first hadn't, and missed 3. With a denser mesh (and a metal one layer thicker) or a wider sheet, the binding per atom of 12 clusters of four against free atoms moved by at most 0.09 eV (2%). Heaped less flat moved by at most 0.11 eV (10% of its mean size), but for one case whose new search missed the lowest heap, by 2.0 eV.", "doubts": ["Some of these results are doubtful; see the notes after them."], "energies_eV": {"binding per atom, against lone adatoms": {"PBEsol": 0.77, "r²SCAN+rVV10": 0.96, "RPBE": 0.77}, "binding of the last atom, against a lone adatom": {"PBEsol": 1.3, "r²SCAN+rVV10": 1.79, "RPBE": 1.41}, "energy per atom over the bulk metal": {"PBEsol": 1.57, "r²SCAN+rVV10": 1.91, "RPBE": 1.48}, "binding per atom, against free atoms": {"PBEsol": 7.58, "r²SCAN+rVV10": 6.44, "RPBE": 6.17}}, "agreement_on_the_sign": {"binding per atom, against lone adatoms": "all 3 methods agree"}, "forms_not_found": {"heaped": "The potentials' search gave no heaped structure, so DFT tried none."}, "reacted_over_the_lowest_intact_in_PBEsol_eV": -0.89, "structures_in_PBEsol": {"surface_cell_ang": [[11.6, 0.0], [5.8, 10.05]], "flat": {"shape": "planar", "raised_atoms": 0, "distances_between_neighbours_ang": [2.52, 2.53, 2.54], "each_atom's_nearest_in_the_slab_ang": ["Ti 2.49, Ti 2.70, Ti 2.72", "Ti 2.49, Ti 2.72, Ti 2.72", "Ti 2.49, Ti 2.71, Ti 2.72"], "heights_over_the_clean_slab's_highest_atom_but_H_ang": [1.87, 1.88, 1.87], "largest_move_of_a_slab_atom_but_H_ang": 0.42, "atoms'_Hirshfeld_moments_muB": [0.0, 0.0, 0.0], "moment_of_the_cell_muB": 12.8, "work_function_eV": 4.09, "binding_within_the_cluster_lifted_off_and_frozen_eV": 9.27, "binding_of_that_frozen_cluster_to_the_slab_eV": 13.46, "distance_to_its_periodic_image_ang": 9.4, "atoms_from_its_middle_ang": ["W 0.83 -1.21 0.00", "W 0.63 1.32 0.00", "W -1.46 -0.11 0.00"], "nearest_slab_atoms_ang": ["Ti 1.42 -2.54 -2.02", "Ti -2.92 0.03 -2.01", "Ti 1.47 2.51 -2.01", "Ti 2.67 0.02 -1.56", "Ti -1.33 -2.32 -1.56", "Ti -0.01 0.00 -2.29", "Ti -1.36 2.31 -1.56"]}, "reacted": {"shape": "planar", "distances_between_neighbours_ang": [2.47, 2.47], "each_atom's_nearest_in_the_slab_ang": ["Ti 2.63, Ti 2.73, Ti 2.74, Ti 2.77, Ti 2.79, Ti 2.79", "Ti 2.50, Ti 2.50", "Ti 2.42, Ti 2.56"], "heights_over_the_clean_slab's_highest_atom_but_H_ang": [-0.2, 1.83, 1.9], "slab_bonds_parted": {"Ti–Ti": 6}, "largest_move_of_a_slab_atom_but_H_ang": 2.83, "atoms'_Hirshfeld_moments_muB": [0.0, 0.0, 0.0], "moment_of_the_cell_muB": 11.7, "work_function_eV": 3.98, "distance_to_its_periodic_image_ang": 8.9, "atoms_from_its_middle_ang": ["W -0.18 1.51 -1.38", "W 0.63 0.35 0.65", "W -0.45 -1.86 0.72"], "nearest_slab_atoms_ang": ["Ti -1.47 -0.96 -1.28", "Ti 1.38 -1.10 -1.23", "Ti -1.85 0.63 0.79", "Ti 0.00 -3.51 -1.18", "Ti -1.52 2.38 -3.47", "Ti 0.05 -0.20 -3.50", "Ti -1.51 3.86 -0.95", "Ti 1.56 2.31 -3.38", "Ti -2.97 1.53 -1.33", "Ti 1.41 3.86 -1.07", "Ti 2.81 1.41 -1.10", "Ti -2.76 -3.46 -1.02"]}}, "lone_adatom": {"binding_against_the_free_atom_eV": {"PBEsol": 6.8, "r²SCAN+rVV10": 5.48, "RPBE": 5.4}, "in_PBEsol": {"each_atom's_nearest_in_the_slab_ang": ["Ti 2.37, Ti 2.38, Ti 2.51"], "heights_over_the_clean_slab's_highest_atom_but_H_ang": [1.54], "largest_move_of_a_slab_atom_but_H_ang": 0.31, "atoms'_Hirshfeld_moments_muB": [0.0], "moment_of_the_cell_muB": 12.5, "work_function_eV": 4.33}}, "free_atom's_unpaired_electrons": {"PBEsol": 6.0, "r²SCAN+rVV10": 6.0, "RPBE": 6.0}, "bulk_metal_cohesive_energy_eV": {"PBEsol": 9.14, "r²SCAN+rVV10": 8.35, "RPBE": 7.65}, "clean_slab_in_PBEsol": {"work_function_eV": 4.47}, "other_runs": "Those of the lone adatom, the clean slab and the other references are in this pair's record of two atoms, and each smaller cluster's in its own.", "notes_on_the_results": {"doubts": ["Under the lone adatom, the slab's own moment changed by -5 μB in PBEsol.", "Under the flat cluster of 2, the slab's own moment changed by -5 μB in PBEsol.", "With 3 W a reacted structure lies lower in PBEsol, so the intact ones that the energies use are only metastable.", "The program questioned the state or energy of the lone adatom in PBEsol (unconfirmed_state), the flat cluster of 2 in PBEsol (unconfirmed_state), the flat cluster in PBEsol (unconfirmed_state) and the clean slab in PBEsol (unconfirmed_state).", "The clean slab is magnetic in PBEsol, r²SCAN+rVV10 and RPBE, which may be an artefact, and the energies there include whatever of that magnetism the metal quenches."]}, "run_times": ["search for a cluster's structures on the learned potential PET-MAD-S v1.6.0 (67 atoms): 429 s on 8 vCPUs (AMD EPYC).", "search for a cluster's structures on the learned potential PET-OMat-S v1.0.0 (67 atoms): 315 s on 8 vCPUs (Intel Xeon).", "PBEsol points of a first look at a cluster (first steps chosen on PET-MAD-S v1.6.0, corrected to them), in the DFT code, 3 runs (67 atoms): 237 to 465 s each on 8 vCPUs (AMD EPYC, Intel Xeon).", "PBEsol points of a first look at a cluster (first steps chosen on PET-OMat-S v1.0.0, corrected to them), in the DFT code, 3 runs (67 atoms): 275 to 402 s each on 8 vCPUs (AMD EPYC, Intel Xeon).", "PBEsol points that relax a cluster (first steps chosen on PET-OMat-S v1.0.0, corrected to them), in the DFT code, 2 runs (67 atoms): 138 to 413 s each on 8 vCPUs (AMD EPYC).", "PBEsol points that relax a cluster (first steps chosen on PET-MAD-S v1.6.0, corrected to them), in the DFT code (67 atoms): 216 s on 8 vCPUs (AMD EPYC).", "PBEsol points that relax a cluster, with the search for lower states (first steps chosen on PET-OMat-S v1.0.0, corrected to them), in the DFT code, 2 runs (67 atoms): 2,434 to 4,296 s each on 16 vCPUs (AMD EPYC, Intel Xeon).", "r²SCAN+rVV10 points that relax a cluster, with the search for lower states (first steps chosen on PET-OMat-S v1.0.0, corrected to them), in the DFT code (67 atoms): 714 s on 16 vCPUs (AMD EPYC).", "RPBE points that relax a cluster, with the search for lower states (first steps chosen on PET-OMat-S v1.0.0, corrected to them), in the DFT code (67 atoms): 1,417 s on 16 vCPUs (Intel Xeon).", "PBEsol single points of a cluster lifted off its slab, with the search for lower states, in the DFT code (3 atoms): 112 s on 8 vCPUs (Intel Xeon)."]}